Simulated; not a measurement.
{"material": "P6₃/mmc BN(0001) on P6₃/mmc LiNbO₂(0001)", "family": "junctions of semiconductors and insulators", "design": {"substrate": "LiNbO2", "film": "BN", "fit": 1}, "method": "One abrupt interface between two stoichiometric slabs in vacuum, at 0 K, with the film strained to the substrate. Indices are on the axes of each space group's standard setting. Each crystal was relaxed beforehand in r²SCAN+rVV10 in VASP. The learned potential PET-MAD ranked its faces and endings, and with D3 chose the arrangement, and but for magnetic metals and some other magnets set the film's thinning and inner displacements and each slab's far face, which DFT holds as they are. r²SCAN+rVV10 in our DFT code (PAW, 480 eV, dipole correction) relaxed up to 6 Å on each side of the interface, and the same atoms of each slab alone, for up to three pairs of endings. The values are those of the pair with the highest work of separation less the cost of its two cuts, which is the potential's less what the bare slabs gain in DFT. Band edges are those of the unstrained bulk crystals in HSE06, plus any spin–orbit shift from r²SCAN in VASP, lined up by the atoms' potentials in each slab's middle, and followed to the interface along any field there.", "check_against_measurements": {"summary": "The valence offsets were compared with published measurements on 103 pairs, whatever face was measured, and the conduction offsets on 40, many of them derived from measured gaps. They were 0.91 and 0.93 eV off (root mean square). Half of the valence offsets were within 0.38 eV, but 19 missed by over 1 eV, and the worst by 3.9 eV. Sorted afterwards, those with a face that is said to be made neutral by a partly filled plane, or with a warning of a field, did no better than predicting no change, and those with a gap of over 6 eV were about 1.2 eV off. The work and the dipole are unchecked. About a fifth of the library was added after this comparison: most of its magnets, ordered alloys and semimetals, every crystal of over 24 atoms, and those with Pr, Nd or a noble gas.", "properties": {"valence offset": {"bar": "missed, with a mean error in a change of 0.92 eV, against a bar of 0.35 and 1.76 for predicting no change", "least_change_taken_as_resolved": "0.95 eV"}, "conduction offset": {"bar": "missed, with a mean error in a change of 0.70 eV, against a bar of 0.35 and 1.42 for predicting no change", "least_change_taken_as_resolved": "0.95 eV"}}}, "warnings": ["Nothing tests how far the two crystals would react in time, or whether this interface could be grown. Other faces, endings or oxygen contents can give very different values."], "caution": "Some of these results are doubtful; see the notes after them.", "substrate": {"formula": "LiNbO2", "space_group": "P6_3/mmc", "lattice_lengths_A": [2.896, 2.896, 10.366], "face": "(0001)", "cells_in_the_ending": 2, "outer_planes_before_relaxing": "Li, O₂ at 1.3 Å, Nb₂ at 2.6 Å", "on_the_relaxed_bare_face": "each element's outermost atom lies at a depth of 0.0 Å for Li, 0.9 Å for O and 2.2 Å for Nb", "hse06_gap_eV": 2.36, "r2scan_rvv10_gap_without_spin_orbit_coupling_eV": 1.85, "spin_orbit_coupling_included": true, "bare_ionisation_energy_eV": 1.78, "bare_electron_affinity_eV": -0.58}, "film": {"formula": "BN", "space_group": "P6_3/mmc", "lattice_lengths_A": [2.502, 2.502, 6.471], "face": "(0001)", "cells_in_the_ending": 1, "outer_planes_before_relaxing": "BN, BN at 3.2 Å", "on_the_relaxed_bare_face": "each element's outermost atom lies at a depth of 0.0 Å for B and 0.0 Å for N", "note": "The lattice lengths are the unstrained crystal's, and the bare levels the strained film's.", "hse06_gap_eV": 5.52, "r2scan_rvv10_gap_without_spin_orbit_coupling_eV": 4.72, "spin_orbit_coupling_included": false, "bare_ionisation_energy_eV": 6.64, "bare_electron_affinity_eV": 1.13}, "fit": "8 cells of BN(0001) on 6 of LiNbO₂(0001), with [11-20] along [01-10], in 43.6 Å² and 192 atoms; the film is strained by +0.2% and +0.2% in the plane and +0.5% along its normal", "values": {"valence_offset_eV": -5.08, "conduction_offset_eV": -1.92, "work_of_separation_J_per_m2": 0.4, "shortest_distance_across_A": 2.38, "interface_dipole_eV": -0.22, "alignment": "staggered (type II), with the lower conduction edge in BN and the higher valence edge in LiNbO₂"}, "standard_errors": {"valence_offset_eV": 0.2, "conduction_offset_eV": 0.2, "interface_dipole_eV": 0.2}, "definitions": {"valence_offset_eV": "The film's valence edge less the substrate's.", "conduction_offset_eV": "The film's conduction edge less the substrate's.", "work_of_separation_J_per_m2": "The energy to part the interface into two relaxed slabs, with the film still strained.", "shortest_distance_across_A": "The shortest distance between an atom of the substrate and one of the film.", "interface_dipole_eV": "How far joining raises the film's levels against the substrate's, from where a common vacuum level puts them.", "standard_errors": "Rough allowances for tied endings, a field in a slab, charge in r²SCAN's bands or a semimetal's gap on the k-mesh. They aren't statistical, and leave out the method's own error."}, "search": ["the learned potential PET-MAD, with D3's dispersion, relaxed 32 placings, and has a work of separation of 0.64 J/m² for this one", "LiNbO₂(0001) is made neutral by a partly filled outer plane, and ends, before relaxing and in 2 cells of its face, in Li, O₂ at 1.3 Å, Nb₂ at 2.6 Å", "BN ends, before relaxing and in one cell of its face, in BN, BN at 3.2 Å"], "other_endings": [], "bonding": "shortest distance across 2.38 Å (N–Li, the film's atom first); contacts within 1.17 times their covalent radii and 0.7 Å of both atoms' shortest: none", "structure": {"cell_A": [[-4.344, -2.508, 0.0], [4.344, -7.524, 0.0], [0.0, 0.0, 51.84]], "symbols": "Li O O Nb Nb O O Li Li O O Nb Nb O O Li Li O O Nb Nb O O Li Li O O Nb Nb O O Li Li O O Nb Nb O O Li Li O O Nb Nb O O Li Li O O Nb Nb O O Li Li O O Nb Nb O O Li Li O O Nb Nb O O Li Li O O Nb Nb O O Li Li O O Nb Nb O O Li Li O O Nb Nb O O Li B N B N B N B N B N B N B N B N B N B N B N B N B N B N B N B N B N B N B N B N B N B N B N B N B N B N B N B N B N B N B N B N B N B N B N B N B N B N B N B N B N B N B N B N B N B N B N B N", "substrate_atoms": 96, "positions_from_the_learned_potential_A": [[-1.4, -7.5, 6.51], [1.48, -4.16, 7.34], [-0.02, -6.7, 7.42], [-0.01, -3.35, 8.67], [-1.44, -5.85, 8.73], [1.44, -4.19, 10.01], [0.02, -6.68, 10.04], [2.9, -5.02, 11.28], [0.01, -5.01, 11.27], [0.0, -3.34, 12.55], [-1.45, -5.85, 12.55], [1.45, -4.18, 13.87], [0.0, -6.69, 13.87], [0.0, -3.34, 15.19], [-1.45, -5.85, 15.19], [-1.45, -7.52, 16.46], [0.0, -5.02, 16.46], [1.45, -4.18, 17.73], [0.0, -6.69, 17.73], [0.0, -3.34, 19.05], [-1.45, -5.85, 19.05], [1.45, -4.18, 20.38], [0.0, -6.69, 20.38], [2.89, -5.02, 21.65], [0.01, -5.01, 21.65], [0.01, -3.34, 22.91], [-1.47, -5.86, 22.88], [1.45, -4.18, 24.25], [-0.01, -6.69, 24.19], [-0.04, -3.36, 25.55], [-1.43, -5.84, 25.49], [-0.07, -5.03, 26.51], [-2.85, -4.99, 6.51], [0.03, -1.66, 7.34], [-1.47, -4.19, 7.42], [-1.46, -0.84, 8.67], [-2.88, -3.34, 8.73], [-0.01, -1.68, 10.01], [-1.43, -4.17, 10.04], [1.45, -2.51, 11.28], [-1.44, -2.5, 11.27], [-1.45, -0.84, 12.55], [-2.9, -3.34, 12.55], [0.0, -1.67, 13.87], [-1.45, -4.18, 13.87], [-1.45, -0.84, 15.19], [-2.9, -3.34, 15.19], [1.45, -2.51, 16.46], [-1.45, -2.51, 16.46], [0.0, -1.67, 17.73], [-1.45, -4.18, 17.73], [-1.45, -0.84, 19.05], [-2.9, -3.34, 19.05], [0.0, -1.67, 20.38], [-1.45, -4.18, 20.38], [1.44, -2.52, 21.65], [-1.44, -2.5, 21.65], [2.91, -8.35, 22.9], [-2.91, -3.35, 22.87], [0.01, -1.66, 24.24], [-1.46, -4.18, 24.19], [2.86, -8.37, 25.54], [-2.87, -3.32, 25.49], [-1.45, -2.48, 26.48], [-4.3, -2.49, 6.51], [2.93, -6.67, 7.34], [-2.92, -1.68, 7.42], [1.44, -5.86, 8.67], [0.01, -8.36, 8.73], [2.88, -6.7, 10.01], [-2.88, -1.66, 10.04], [0.0, -0.01, 11.28], [1.46, -7.52, 11.27], [1.45, -5.85, 12.55], [0.0, -8.36, 12.55], [2.9, -6.69, 13.87], [1.45, -9.2, 13.87], [1.45, -5.85, 15.19], [0.0, -8.36, 15.19], [0.0, 0.0, 16.46], [1.45, -7.52, 16.46], [2.9, -6.69, 17.73], [1.45, -9.2, 17.73], [1.45, -5.85, 19.05], [0.0, -8.36, 19.05], [2.9, -6.69, 20.38], [1.45, -9.2, 20.38], [4.33, -7.53, 21.65], [1.45, -7.52, 21.65], [1.45, -5.85, 22.91], [-0.02, -8.37, 22.87], [2.9, -6.68, 24.24], [1.44, -9.2, 24.18], [1.4, -5.87, 25.55], [0.02, -8.35, 25.49], [1.43, -7.57, 26.5], [-0.78, -2.1, 45.33], [-1.51, -3.36, 45.33], [-1.51, -3.36, 41.97], [-0.79, -2.11, 41.97], [-0.79, -2.1, 38.61], [-1.52, -3.35, 38.61], [-1.52, -3.35, 35.36], [-0.79, -2.1, 35.36], [-0.79, -2.1, 32.0], [-1.52, -3.35, 31.99], [-1.53, -3.39, 28.7], [-0.8, -2.13, 28.59], [3.56, -7.12, 45.33], [2.84, -8.37, 45.33], [2.83, -8.38, 41.97], [3.56, -7.12, 41.97], [3.55, -7.11, 38.61], [2.83, -8.37, 38.61], [2.83, -8.37, 35.36], [3.55, -7.11, 35.36], [3.55, -7.12, 32.01], [2.83, -8.37, 32.0], [2.83, -8.39, 28.65], [3.55, -7.14, 28.68], [-2.96, -3.36, 45.33], [0.66, -2.1, 45.33], [0.66, -2.11, 41.97], [-2.96, -3.36, 41.97], [-2.96, -3.35, 38.61], [0.66, -2.1, 38.61], [0.66, -2.1, 35.36], [-2.96, -3.35, 35.36], [-2.97, -3.35, 32.0], [0.66, -2.1, 32.0], [0.66, -2.12, 28.66], [-2.97, -3.38, 28.67], [1.39, -8.37, 45.33], [0.66, -9.63, 45.33], [0.66, -9.63, 41.97], [1.38, -8.38, 41.97], [1.38, -8.37, 38.61], [0.66, -9.62, 38.61], [0.66, -9.62, 35.36], [1.38, -8.37, 35.36], [1.38, -8.37, 32.01], [0.66, -9.62, 32.0], [0.65, -9.65, 28.64], [1.37, -8.39, 28.6], [1.39, -5.87, 45.33], [0.66, -7.12, 45.33], [0.66, -7.12, 41.97], [1.38, -5.87, 41.97], [1.38, -5.86, 38.61], [0.66, -7.11, 38.61], [0.66, -7.11, 35.36], [1.38, -5.86, 35.36], [1.38, -5.86, 32.01], [0.66, -7.12, 32.0], [0.64, -7.14, 28.76], [1.37, -5.89, 28.75], [1.39, -3.36, 45.33], [0.66, -4.61, 45.33], [0.66, -4.61, 41.97], [1.38, -3.36, 41.97], [1.38, -3.35, 38.61], [0.66, -4.6, 38.61], [0.66, -4.6, 35.36], [1.38, -3.35, 35.36], [1.38, -3.35, 32.01], [0.66, -4.61, 32.0], [0.66, -4.63, 28.78], [1.37, -3.37, 28.75], [-0.78, -7.12, 45.33], [2.84, -5.87, 45.33], [2.83, -5.87, 41.97], [-0.79, -7.12, 41.97], [-0.79, -7.11, 38.61], [2.83, -5.86, 38.61], [2.83, -5.86, 35.36], [-0.79, -7.11, 35.36], [-0.79, -7.12, 32.01], [2.83, -5.86, 32.0], [2.83, -5.89, 28.73], [-0.8, -7.14, 28.76], [-0.78, -4.61, 45.33], [-1.51, -5.87, 45.33], [-1.51, -5.87, 41.97], [-0.79, -4.61, 41.97], [-0.79, -4.6, 38.61], [-1.52, -5.86, 38.61], [-1.52, -5.86, 35.36], [-0.79, -4.6, 35.36], [-0.79, -4.61, 32.01], [-1.52, -5.86, 32.0], [-1.53, -5.89, 28.74], [-0.79, -4.64, 28.67]], "relaxed_positions_A": [[-1.4, -7.5, 6.51], [1.48, -4.16, 7.34], [-0.02, -6.7, 7.42], [-0.01, -3.35, 8.67], [-1.44, -5.85, 8.73], [1.44, -4.19, 10.01], [0.02, -6.68, 10.04], [2.9, -5.02, 11.28], [0.01, -5.01, 11.27], [0.0, -3.34, 12.55], [-1.45, -5.85, 12.55], [1.45, -4.18, 13.87], [0.0, -6.69, 13.87], [0.0, -3.34, 15.19], [-1.45, -5.85, 15.19], [-1.45, -7.52, 16.46], [0.0, -5.02, 16.46], [1.45, -4.18, 17.73], [0.0, -6.69, 17.73], [0.0, -3.34, 19.05], [-1.45, -5.85, 19.05], [1.45, -4.18, 20.38], [0.0, -6.69, 20.38], [2.89, -5.02, 21.65], [0.01, -5.01, 21.65], [0.01, -3.34, 22.92], [-1.46, -5.86, 22.9], [1.45, -4.17, 24.26], [-0.01, -6.69, 24.21], [-0.03, -3.36, 25.59], [-1.43, -5.84, 25.53], [-0.05, -5.03, 26.44], [-2.85, -4.99, 6.51], [0.03, -1.66, 7.34], [-1.47, -4.19, 7.42], [-1.46, -0.84, 8.67], [-2.88, -3.34, 8.73], [-0.01, -1.68, 10.01], [-1.43, -4.17, 10.04], [1.45, -2.51, 11.28], [-1.44, -2.5, 11.27], [-1.45, -0.84, 12.55], [-2.9, -3.34, 12.55], [0.0, -1.67, 13.87], [-1.45, -4.18, 13.87], [-1.45, -0.84, 15.19], [-2.9, -3.34, 15.19], [1.45, -2.51, 16.46], [-1.45, -2.51, 16.46], [0.0, -1.67, 17.73], [-1.45, -4.18, 17.73], [-1.45, -0.84, 19.05], [-2.9, -3.34, 19.05], [0.0, -1.67, 20.38], [-1.45, -4.18, 20.38], [1.44, -2.51, 21.65], [-1.44, -2.5, 21.64], [2.91, -8.35, 22.92], [-2.91, -3.35, 22.9], [0.01, -1.66, 24.26], [-1.46, -4.18, 24.21], [2.87, -8.37, 25.58], [-2.87, -3.32, 25.52], [-1.45, -2.5, 26.43], [-4.3, -2.49, 6.51], [2.93, -6.67, 7.34], [-2.92, -1.68, 7.42], [1.44, -5.86, 8.67], [0.01, -8.36, 8.73], [2.88, -6.7, 10.01], [-2.88, -1.66, 10.04], [0.0, -0.01, 11.28], [1.46, -7.52, 11.27], [1.45, -5.85, 12.55], [0.0, -8.36, 12.55], [2.9, -6.69, 13.87], [1.45, -9.2, 13.87], [1.45, -5.85, 15.19], [0.0, -8.36, 15.19], [0.0, 0.0, 16.46], [1.45, -7.52, 16.46], [2.9, -6.69, 17.73], [1.45, -9.2, 17.73], [1.45, -5.85, 19.05], [0.0, -8.36, 19.05], [2.9, -6.69, 20.38], [1.45, -9.2, 20.38], [4.33, -7.53, 21.65], [1.45, -7.52, 21.64], [1.45, -5.85, 22.92], [-0.01, -8.37, 22.9], [2.9, -6.68, 24.26], [1.44, -9.2, 24.21], [1.41, -5.87, 25.59], [0.02, -8.35, 25.52], [1.42, -7.56, 26.44], [-0.79, -2.11, 45.27], [-1.51, -3.36, 45.27], [-1.52, -3.36, 41.92], [-0.79, -2.11, 41.92], [-0.8, -2.1, 38.56], [-1.52, -3.35, 38.56], [-1.52, -3.35, 35.31], [-0.8, -2.1, 35.31], [-0.79, -2.11, 32.01], [-1.51, -3.36, 32.01], [-1.53, -3.38, 28.76], [-0.8, -2.12, 28.69], [3.56, -7.12, 45.27], [2.83, -8.38, 45.27], [2.83, -8.38, 41.92], [3.55, -7.13, 41.92], [3.55, -7.12, 38.56], [2.82, -8.37, 38.56], [2.82, -8.37, 35.31], [3.55, -7.12, 35.31], [3.55, -7.12, 32.01], [2.83, -8.38, 32.01], [2.83, -8.38, 28.71], [3.55, -7.13, 28.75], [-2.96, -3.36, 45.27], [0.66, -2.11, 45.27], [0.66, -2.11, 41.92], [-2.97, -3.36, 41.92], [-2.97, -3.35, 38.56], [0.65, -2.1, 38.56], [0.65, -2.1, 35.31], [-2.97, -3.35, 35.31], [-2.96, -3.36, 32.01], [0.66, -2.11, 32.01], [0.65, -2.12, 28.72], [-2.97, -3.37, 28.75], [1.38, -8.38, 45.27], [0.66, -9.63, 45.27], [0.66, -9.63, 41.92], [1.38, -8.38, 41.92], [1.38, -8.37, 38.56], [0.65, -9.62, 38.56], [0.65, -9.62, 35.31], [1.38, -8.37, 35.31], [1.38, -8.38, 32.01], [0.66, -9.63, 32.01], [0.65, -9.65, 28.7], [1.37, -8.38, 28.7], [1.38, -5.87, 45.27], [0.66, -7.12, 45.27], [0.66, -7.13, 41.92], [1.38, -5.87, 41.92], [1.38, -5.86, 38.56], [0.65, -7.12, 38.56], [0.65, -7.12, 35.31], [1.38, -5.86, 35.31], [1.38, -5.87, 32.02], [0.66, -7.12, 32.02], [0.64, -7.13, 28.81], [1.37, -5.88, 28.82], [1.38, -3.36, 45.27], [0.66, -4.62, 45.27], [0.66, -4.62, 41.92], [1.38, -3.36, 41.92], [1.38, -3.35, 38.56], [0.65, -4.61, 38.56], [0.65, -4.61, 35.31], [1.38, -3.35, 35.31], [1.38, -3.36, 32.02], [0.66, -4.62, 32.02], [0.66, -4.62, 28.83], [1.37, -3.37, 28.8], [-0.79, -7.12, 45.27], [2.83, -5.87, 45.27], [2.83, -5.87, 41.92], [-0.79, -7.13, 41.92], [-0.8, -7.12, 38.56], [2.82, -5.86, 38.56], [2.82, -5.86, 35.31], [-0.8, -7.12, 35.31], [-0.79, -7.12, 32.02], [2.83, -5.87, 32.02], [2.83, -5.88, 28.77], [-0.8, -7.13, 28.81], [-0.79, -4.62, 45.27], [-1.51, -5.87, 45.27], [-1.52, -5.87, 41.92], [-0.79, -4.62, 41.92], [-0.8, -4.61, 38.56], [-1.52, -5.86, 38.56], [-1.52, -5.86, 35.31], [-0.8, -4.61, 35.31], [-0.79, -4.62, 32.02], [-1.51, -5.87, 32.02], [-1.53, -5.89, 28.78], [-0.79, -4.63, 28.76]], "largest_force_eV_per_A": 0.027}, "notes_on_the_results": {"warnings": ["Alone, the slab of LiNbO₂ has states deep in its gap, as a face that isn't fully reconstructed does. Its bare levels, the dipole and the work may therefore be far from a real surface's, and so may the line-up where the crystals hardly bond.", "In r²SCAN's narrower gaps the two crystals' bands overlap, so charge that passes between them may make the offsets too small."]}, "run_times": ["structure search with the learned potential PET-MAD and D3 (192 atoms): 352 s on 16 vCPUs (AMD EPYC).", "r²SCAN+rVV10 potentials and edges of a bulk crystal in our DFT code, 2 runs (4 to 8 atoms): 3 to 8 s each on 16 vCPUs (AMD EPYC).", "HSE06 band edges of a bulk crystal in our DFT code, 2 runs (4 to 8 atoms): 4 to 5 s each on 16 vCPUs (AMD EPYC).", "r²SCAN+rVV10 relaxation of a slab in our DFT code, 2 runs (96 to 192 atoms): 27 to 316 s each on 16 vCPUs (AMD EPYC).", "r²SCAN+rVV10 single point of a slab in our DFT code, 2 runs (96 to 192 atoms): 37 to 175 s each on 16 vCPUs (AMD EPYC, Intel Xeon).", "r²SCAN+rVV10 relaxation of a slab in our DFT code (96 atoms): 362 s on 16 vCPUs (AMD EPYC).", "r²SCAN+rVV10 single point of a slab in our DFT code (96 atoms): 158 s on 16 vCPUs (AMD EPYC)."]}